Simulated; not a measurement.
{"material": "Pmn2₁ Ag₃PS₄(100) on P2/c MgWO₄(11-1)", "family": "junctions of semiconductors and insulators", "design": {"substrate": "MgWO4", "film": "Ag3PS4", "fit": 1}, "method": "One abrupt interface between two stoichiometric slabs in vacuum, at 0 K, with the film strained to the substrate. Indices are on the axes of each space group's standard setting. Each crystal was relaxed beforehand in r²SCAN+rVV10 in VASP. The learned potential PET-MAD ranked its faces and endings, and with D3 chose the arrangement, and but for magnetic metals and some other magnets set the film's thinning and inner displacements and each slab's far face, which DFT holds as they are. r²SCAN+rVV10 in our DFT code (PAW, 480 eV, dipole correction) relaxed up to 6 Å on each side of the interface, and the same atoms of each slab alone, for up to three pairs of endings. The values are those of the pair with the highest work of separation less the cost of its two cuts, which is the potential's less what the bare slabs gain in DFT. Band edges are those of the unstrained bulk crystals in HSE06, plus any spin–orbit shift from r²SCAN in VASP, lined up by the atoms' potentials in each slab's middle, and followed to the interface along any field there.", "check_against_measurements": {"summary": "The valence offsets were compared with published measurements on 103 pairs, whatever face was measured, and the conduction offsets on 40, many of them derived from measured gaps. They were 0.91 and 0.93 eV off (root mean square). Half of the valence offsets were within 0.38 eV, but 19 missed by over 1 eV, and the worst by 3.9 eV. Sorted afterwards, those with a face that is said to be made neutral by a partly filled plane, or with a warning of a field, did no better than predicting no change, and those with a gap of over 6 eV were about 1.2 eV off. The work and the dipole are unchecked. About a fifth of the library was added after this comparison: most of its magnets, ordered alloys and semimetals, every crystal of over 24 atoms, and those with Pr, Nd or a noble gas.", "properties": {"valence offset": {"bar": "missed, with a mean error in a change of 0.92 eV, against a bar of 0.35 and 1.76 for predicting no change", "least_change_taken_as_resolved": "0.95 eV"}, "conduction offset": {"bar": "missed, with a mean error in a change of 0.70 eV, against a bar of 0.35 and 1.42 for predicting no change", "least_change_taken_as_resolved": "0.95 eV"}}}, "warnings": ["Nothing tests how far the two crystals would react in time, or whether this interface could be grown. Other faces, endings or oxygen contents can give very different values."], "caution": "Some of these results are doubtful; see the notes after them.", "substrate": {"formula": "MgWO4", "space_group": "P2/c", "lattice_lengths_A": [4.658, 5.651, 4.908], "face": "(11-1)", "cells_in_the_ending": 1, "outer_planes_before_relaxing": "O₂, O at 0.4 Å, MgWO₂ at 1.0 Å, MgW at 1.3 Å", "on_the_relaxed_bare_face": "each element's outermost atom lies at a depth of 0.0 Å for O, 0.8 Å for Mg and 1.0 Å for W", "hse06_gap_eV": 4.81, "r2scan_rvv10_gap_without_spin_orbit_coupling_eV": 3.78, "spin_orbit_coupling_included": true, "bare_ionisation_energy_eV": 8.71, "bare_electron_affinity_eV": 3.89}, "film": {"formula": "Ag3PS4", "space_group": "Pmn2_1", "lattice_lengths_A": [7.557, 6.855, 6.489], "face": "(100)", "cells_in_the_ending": 1, "outer_planes_before_relaxing": "AgS, AgPS₂ at 1.7 Å", "on_the_relaxed_bare_face": "each element's outermost atom lies at a depth of 0.0 Å for S, 0.6 Å for Ag and 1.6 Å for P", "note": "The lattice lengths are the unstrained crystal's, and the bare levels the strained film's.", "hse06_gap_eV": 2.3, "r2scan_rvv10_gap_without_spin_orbit_coupling_eV": 1.55, "spin_orbit_coupling_included": true, "bare_ionisation_energy_eV": 6.05, "bare_electron_affinity_eV": 3.75}, "fit": "2 cells of Ag₃PS₄(100) on 2 of MgWO₄(11-1), with [010] along [101], in 88.8 Å² and 264 atoms; the film is strained by +2.1% and −2.2% in the plane and +0.4% along its normal", "values": {"valence_offset_eV": 2.45, "conduction_offset_eV": -0.06, "work_of_separation_J_per_m2": 0.49, "shortest_distance_across_A": 2.18, "interface_dipole_eV": -0.21, "alignment": "between types I and II, as the two conduction edges are nearly level"}, "standard_errors": {}, "definitions": {"valence_offset_eV": "The film's valence edge less the substrate's.", "conduction_offset_eV": "The film's conduction edge less the substrate's.", "work_of_separation_J_per_m2": "The energy to part the interface into two relaxed slabs, with the film still strained.", "shortest_distance_across_A": "The shortest distance between an atom of the substrate and one of the film.", "interface_dipole_eV": "How far joining raises the film's levels against the substrate's, from where a common vacuum level puts them."}, "search": ["the learned potential PET-MAD, with D3's dispersion, relaxed 32 placings, and has a work of separation of 0.46 J/m² for this one", "MgWO₄ ends, before relaxing and in one cell of its face, in O₂, O at 0.4 Å, MgWO₂ at 1.0 Å, MgW at 1.3 Å", "Ag₃PS₄ ends, before relaxing and in one cell of its face, in AgS, AgPS₂ at 1.7 Å"], "other_endings": [], "bonding": "shortest distance across 2.18 Å (Ag–O, the film's atom first); contacts within 1.17 times their covalent radii and 0.7 Å of both atoms' shortest: Ag–O 2.3 per nm² at 2.18–2.25 Å, S–W 1.1 per nm² at 2.73 Å, S–Mg 1.1 per nm² at 2.77 Å", "structure": {"cell_A": [[6.74, 0.0, 0.0], [-0.354, 13.181, 0.0], [0.0, 0.0, 57.6]], "symbols": "O O O Mg W O O W Mg O O O O O O Mg W O O W Mg O O O O O O Mg W O O W Mg O O O O O O Mg W O O W Mg O O O O O O Mg W O O W Mg O O O O O O Mg W O O W Mg O O O O O O Mg W O O W Mg O O O O O O Mg W O O W Mg O O O O O O Mg W O O W Mg O O O O O O Mg W O O W Mg O O O O O O Mg W O O W Mg O O O O O O Mg W O O W Mg O O O O O O Mg W O O W Mg O O O O O O Mg W O O W Mg O O O Ag S Ag P S S S Ag Ag S Ag P S S S Ag Ag S Ag P S S S Ag Ag S Ag P S S S Ag Ag S Ag P S S S Ag Ag S Ag P S S S Ag Ag S Ag P S S S Ag Ag S Ag P S S S Ag Ag S Ag P S S S Ag Ag S Ag P S S S Ag Ag S Ag P S S S Ag Ag S Ag P S S S Ag", "substrate_atoms": 168, "positions_from_the_learned_potential_A": [[3.49, 5.18, 7.17], [6.05, 5.07, 7.15], [5.25, 0.62, 7.4], [3.32, 0.49, 7.93], [5.01, 4.01, 8.16], [1.34, 1.03, 7.96], [3.66, 2.73, 7.93], [3.06, 6.54, 8.25], [1.69, 3.04, 8.51], [6.36, 3.01, 8.84], [1.8, 5.0, 9.12], [4.56, 5.11, 9.5], [3.58, 0.33, 9.97], [6.27, 0.43, 10.11], [1.85, 2.36, 10.42], [6.57, 2.3, 10.85], [1.45, 5.57, 10.9], [4.55, 2.74, 11.04], [0.09, 4.42, 11.17], [3.21, 1.6, 11.32], [4.82, 4.83, 11.45], [2.78, 4.8, 11.81], [1.84, 0.16, 12.08], [4.55, 0.26, 12.24], [0.07, 2.06, 12.9], [2.77, 2.17, 13.09], [5.02, 4.12, 13.35], [3.01, 4.07, 13.8], [1.42, 0.71, 13.84], [1.01, 4.49, 13.97], [3.25, 6.17, 14.1], [6.38, 3.35, 14.23], [1.24, 6.59, 14.27], [5.97, 6.54, 14.72], [5.03, 1.89, 14.98], [1.0, 2.01, 15.17], [3.26, 3.8, 15.81], [5.96, 3.92, 16.0], [1.47, 5.87, 16.26], [6.21, 5.81, 16.71], [4.61, 2.46, 16.75], [4.2, 6.24, 16.88], [3.25, 1.32, 17.01], [2.84, 5.1, 17.14], [1.24, 1.74, 17.18], [5.97, 1.69, 17.63], [1.49, 3.64, 17.89], [4.19, 3.75, 18.08], [6.45, 5.55, 18.72], [2.42, 5.66, 18.91], [1.47, 1.02, 19.17], [6.21, 0.97, 19.62], [1.06, 4.2, 19.66], [4.2, 1.39, 19.78], [6.44, 3.06, 19.92], [2.84, 0.25, 20.05], [4.43, 3.49, 20.08], [2.43, 3.44, 20.54], [4.68, 5.38, 20.8], [0.64, 5.5, 20.98], [6.45, 0.71, 21.65], [2.42, 0.8, 21.82], [4.67, 2.76, 22.09], [2.64, 2.71, 22.48], [4.24, 5.96, 22.56], [0.63, 3.14, 22.73], [2.89, 4.82, 22.84], [6.01, 1.99, 22.98], [0.89, 5.23, 23.01], [5.62, 5.21, 23.44], [4.71, 0.55, 23.77], [0.66, 0.63, 23.91], [2.9, 2.51, 24.47], [5.64, 2.56, 24.75], [1.09, 4.54, 25.13], [5.76, 4.51, 25.33], [4.34, 1.07, 25.6], [3.82, 4.86, 25.8], [6.1, 6.53, 25.9], [2.44, 3.58, 25.86], [0.89, 0.41, 25.91], [5.69, 0.37, 26.48], [1.29, 2.29, 26.64], [3.97, 2.43, 26.74], [-0.05, 11.77, 7.17], [2.5, 11.66, 7.15], [1.7, 7.21, 7.4], [6.51, 7.08, 7.93], [1.47, 10.6, 8.16], [4.53, 7.62, 7.96], [0.11, 9.32, 7.93], [6.26, 13.13, 8.25], [4.88, 9.63, 8.51], [2.81, 9.6, 8.84], [4.99, 11.59, 9.12], [1.01, 11.7, 9.5], [0.04, 6.92, 9.97], [2.72, 7.02, 10.11], [5.04, 8.95, 10.42], [3.02, 8.89, 10.85], [4.64, 12.16, 10.9], [1.01, 9.34, 11.04], [3.28, 11.02, 11.17], [6.4, 8.19, 11.32], [1.27, 11.42, 11.45], [5.98, 11.39, 11.81], [5.03, 6.75, 12.08], [1.0, 6.86, 12.24], [3.26, 8.65, 12.9], [5.96, 8.76, 13.09], [1.47, 10.71, 13.35], [6.21, 10.66, 13.8], [4.61, 7.3, 13.84], [4.2, 11.08, 13.97], [-0.3, 12.76, 14.1], [2.84, 9.95, 14.23], [4.43, 13.18, 14.27], [2.43, 13.13, 14.72], [1.49, 8.48, 14.98], [4.19, 8.6, 15.17], [6.45, 10.4, 15.81], [2.42, 10.51, 16.0], [4.67, 12.46, 16.26], [2.66, 12.4, 16.71], [1.06, 9.05, 16.75], [0.65, 12.83, 16.88], [6.44, 7.91, 17.01], [6.03, 11.69, 17.14], [4.43, 8.33, 17.18], [2.43, 8.28, 17.63], [4.68, 10.23, 17.89], [0.64, 10.34, 18.08], [2.9, 12.14, 18.72], [5.61, 12.25, 18.91], [4.67, 7.61, 19.17], [2.66, 7.56, 19.62], [4.26, 10.79, 19.66], [0.65, 7.98, 19.78], [2.89, 9.66, 19.92], [6.03, 6.84, 20.05], [0.89, 10.08, 20.08], [5.62, 10.03, 20.54], [1.13, 11.97, 20.8], [3.84, 12.09, 20.98], [2.91, 7.3, 21.64], [5.61, 7.4, 21.8], [1.12, 9.35, 22.08], [5.83, 9.32, 22.42], [0.7, 12.53, 22.57], [3.82, 9.74, 22.7], [6.07, 11.41, 22.85], [2.47, 8.59, 22.98], [4.05, 11.86, 23.03], [2.03, 11.77, 23.5], [1.17, 7.1, 23.74], [3.86, 7.24, 23.9], [6.1, 9.03, 24.37], [2.09, 9.14, 24.75], [4.26, 11.13, 25.02], [2.24, 11.07, 25.51], [0.82, 7.58, 25.56], [0.2, 11.41, 25.94], [2.55, 13.16, 25.87], [5.6, 10.13, 25.69], [4.11, 7.03, 25.92], [2.18, 6.92, 26.43], [4.6, 9.04, 26.69], [0.4, 8.94, 26.69], [2.17, 1.01, 49.85], [6.67, 1.34, 50.45], [3.93, 10.21, 48.2], [5.99, 0.37, 48.81], [4.06, 1.09, 48.49], [5.81, 11.53, 49.06], [0.17, 1.02, 47.05], [2.48, 0.05, 46.78], [6.58, 3.58, 46.84], [2.14, 10.77, 46.55], [5.69, 0.46, 44.87], [3.35, 3.55, 44.86], [5.02, 11.03, 44.86], [3.4, 1.5, 44.86], [2.14, 10.78, 43.19], [6.62, 3.34, 43.14], [2.75, 0.04, 42.81], [0.32, 0.91, 42.75], [3.47, 10.29, 41.07], [6.06, 0.25, 41.07], [4.19, 1.11, 41.07], [5.77, 11.38, 41.07], [0.33, 0.91, 39.39], [2.75, 0.04, 39.34], [6.62, 3.34, 39.0], [2.14, 10.78, 38.95], [5.69, 0.46, 37.28], [3.35, 3.55, 37.28], [5.02, 11.03, 37.28], [3.4, 1.5, 37.28], [2.14, 10.78, 35.6], [6.62, 3.34, 35.56], [2.75, 0.04, 35.22], [0.32, 0.91, 35.17], [3.71, 10.04, 33.72], [6.08, 0.24, 33.47], [4.16, 0.99, 33.43], [5.86, 11.38, 33.48], [0.3, 0.93, 31.77], [2.71, 0.08, 31.47], [0.07, 3.43, 31.3], [2.53, 10.75, 31.53], [5.26, 0.28, 30.05], [3.29, 3.56, 29.7], [5.28, 10.92, 29.51], [3.19, 1.54, 29.41], [2.23, 11.22, 28.3], [-0.04, 2.99, 28.22], [1.99, 7.6, 49.85], [6.49, 7.93, 50.45], [4.11, 3.62, 48.2], [5.81, 6.96, 48.81], [3.88, 7.68, 48.49], [5.99, 4.94, 49.06], [-0.01, 7.61, 47.05], [2.31, 6.64, 46.78], [6.41, 10.17, 46.84], [2.31, 4.18, 46.55], [5.51, 7.06, 44.87], [3.17, 10.14, 44.86], [5.2, 4.44, 44.86], [3.23, 8.09, 44.86], [2.32, 4.19, 43.19], [6.44, 9.93, 43.14], [2.57, 6.63, 42.81], [0.15, 7.5, 42.75], [3.65, 3.7, 41.07], [5.89, 6.84, 41.07], [4.01, 7.7, 41.07], [5.95, 4.79, 41.07], [0.15, 7.5, 39.39], [2.57, 6.63, 39.34], [6.44, 9.93, 39.0], [2.32, 4.19, 38.95], [5.51, 7.06, 37.28], [3.17, 10.14, 37.28], [5.2, 4.44, 37.28], [3.23, 8.09, 37.28], [2.32, 4.19, 35.6], [6.44, 9.93, 35.56], [2.57, 6.63, 35.22], [0.15, 7.5, 35.17], [3.89, 3.52, 33.69], [5.92, 6.81, 33.47], [3.99, 7.53, 33.4], [6.07, 4.78, 33.43], [0.15, 7.57, 31.8], [2.54, 6.68, 31.4], [0.01, 10.15, 31.48], [2.55, 4.14, 31.55], [5.14, 6.92, 30.11], [3.32, 10.23, 29.66], [5.24, 4.34, 29.55], [3.09, 8.19, 29.36], [2.18, 4.64, 28.37], [0.47, 9.29, 28.89]], "relaxed_positions_A": [[3.49, 5.18, 7.17], [6.05, 5.07, 7.15], [5.25, 0.62, 7.4], [3.32, 0.49, 7.93], [5.01, 4.01, 8.16], [1.34, 1.03, 7.96], [3.66, 2.73, 7.93], [3.06, 6.54, 8.25], [1.69, 3.04, 8.51], [6.36, 3.01, 8.84], [1.8, 5.0, 9.12], [4.56, 5.11, 9.5], [3.58, 0.33, 9.97], [6.27, 0.43, 10.11], [1.85, 2.36, 10.42], [6.57, 2.3, 10.85], [1.45, 5.57, 10.9], [4.55, 2.74, 11.04], [0.09, 4.42, 11.17], [3.21, 1.6, 11.32], [4.82, 4.83, 11.45], [2.78, 4.8, 11.81], [1.84, 0.16, 12.08], [4.55, 0.26, 12.24], [0.07, 2.06, 12.9], [2.77, 2.17, 13.09], [5.02, 4.12, 13.35], [3.01, 4.07, 13.8], [1.42, 0.71, 13.84], [1.01, 4.49, 13.97], [3.25, 6.17, 14.1], [6.38, 3.35, 14.23], [1.24, 6.59, 14.27], [5.97, 6.54, 14.72], [5.03, 1.89, 14.98], [1.0, 2.01, 15.17], [3.26, 3.8, 15.81], [5.96, 3.92, 16.0], [1.47, 5.87, 16.26], [6.21, 5.81, 16.71], [4.61, 2.46, 16.75], [4.2, 6.24, 16.88], [3.25, 1.32, 17.01], [2.84, 5.1, 17.14], [1.24, 1.74, 17.18], [5.97, 1.69, 17.63], [1.49, 3.64, 17.89], [4.19, 3.75, 18.08], [6.45, 5.55, 18.72], [2.42, 5.66, 18.91], [1.47, 1.02, 19.17], [6.21, 0.97, 19.62], [1.06, 4.2, 19.66], [4.2, 1.39, 19.78], [6.44, 3.06, 19.92], [2.84, 0.25, 20.05], [4.43, 3.49, 20.08], [2.43, 3.44, 20.54], [4.68, 5.38, 20.8], [0.64, 5.5, 20.98], [6.45, 0.7, 21.64], [2.43, 0.8, 21.82], [4.67, 2.76, 22.09], [2.65, 2.71, 22.5], [4.25, 5.96, 22.56], [0.64, 3.13, 22.73], [2.9, 4.82, 22.84], [6.01, 1.98, 22.98], [0.89, 5.22, 23.02], [5.62, 5.2, 23.44], [4.72, 0.54, 23.76], [0.67, 0.63, 23.9], [2.92, 2.49, 24.48], [5.64, 2.56, 24.75], [1.09, 4.52, 25.14], [5.76, 4.5, 25.35], [4.35, 1.07, 25.6], [3.81, 4.86, 25.8], [6.11, 6.53, 25.9], [2.44, 3.57, 25.87], [0.89, 0.39, 25.92], [5.69, 0.37, 26.48], [1.29, 2.28, 26.63], [3.96, 2.43, 26.75], [-0.05, 11.77, 7.17], [2.5, 11.66, 7.15], [1.7, 7.21, 7.4], [6.51, 7.08, 7.93], [1.47, 10.6, 8.16], [4.53, 7.62, 7.96], [0.11, 9.32, 7.93], [6.26, 13.13, 8.25], [4.88, 9.63, 8.51], [2.81, 9.6, 8.84], [4.99, 11.59, 9.12], [1.01, 11.7, 9.5], [0.04, 6.92, 9.97], [2.72, 7.02, 10.11], [5.04, 8.95, 10.42], [3.02, 8.89, 10.85], [4.64, 12.16, 10.9], [1.01, 9.34, 11.04], [3.28, 11.02, 11.17], [6.4, 8.19, 11.32], [1.27, 11.42, 11.45], [5.98, 11.39, 11.81], [5.03, 6.75, 12.08], [1.0, 6.86, 12.24], [3.26, 8.65, 12.9], [5.96, 8.76, 13.09], [1.47, 10.71, 13.35], [6.21, 10.66, 13.8], [4.61, 7.3, 13.84], [4.2, 11.08, 13.97], [-0.3, 12.76, 14.1], [2.84, 9.95, 14.23], [4.43, 13.18, 14.27], [2.43, 13.13, 14.72], [1.49, 8.48, 14.98], [4.19, 8.6, 15.17], [6.45, 10.4, 15.81], [2.42, 10.51, 16.0], [4.67, 12.46, 16.26], [2.66, 12.4, 16.71], [1.06, 9.05, 16.75], [0.65, 12.83, 16.88], [6.44, 7.91, 17.01], [6.03, 11.69, 17.14], [4.43, 8.33, 17.18], [2.43, 8.28, 17.63], [4.68, 10.23, 17.89], [0.64, 10.34, 18.08], [2.9, 12.14, 18.72], [5.61, 12.25, 18.91], [4.67, 7.61, 19.17], [2.66, 7.56, 19.62], [4.26, 10.79, 19.66], [0.65, 7.98, 19.78], [2.89, 9.66, 19.92], [6.03, 6.84, 20.05], [0.89, 10.08, 20.08], [5.62, 10.03, 20.54], [1.13, 11.97, 20.8], [3.84, 12.09, 20.98], [2.91, 7.29, 21.64], [5.61, 7.41, 21.81], [1.12, 9.35, 22.08], [5.83, 9.32, 22.43], [0.71, 12.53, 22.58], [3.82, 9.73, 22.7], [6.08, 11.41, 22.85], [2.47, 8.59, 22.97], [4.06, 11.85, 23.04], [2.04, 11.76, 23.5], [1.17, 7.1, 23.74], [3.87, 7.24, 23.91], [6.11, 9.04, 24.38], [2.09, 9.13, 24.75], [4.27, 11.11, 25.03], [2.24, 11.06, 25.52], [0.82, 7.6, 25.56], [0.21, 11.42, 25.94], [2.56, 13.17, 25.85], [5.61, 10.12, 25.72], [4.12, 7.03, 25.94], [2.18, 6.93, 26.42], [4.59, 9.01, 26.68], [0.39, 8.95, 26.7], [2.19, 1.01, 49.83], [6.68, 1.34, 50.43], [3.95, 10.21, 48.18], [6.0, 0.37, 48.79], [4.07, 1.09, 48.47], [5.83, 11.53, 49.04], [0.19, 1.02, 47.03], [2.5, 0.05, 46.76], [6.6, 3.58, 46.82], [2.15, 10.77, 46.52], [5.71, 0.47, 44.85], [3.37, 3.55, 44.84], [5.04, 11.03, 44.84], [3.42, 1.51, 44.84], [2.16, 10.78, 43.17], [6.64, 3.34, 43.12], [2.77, 0.05, 42.79], [0.34, 0.91, 42.73], [3.49, 10.3, 41.05], [6.08, 0.25, 41.05], [4.21, 1.11, 41.05], [5.79, 11.39, 41.05], [0.34, 0.91, 39.37], [2.77, 0.04, 39.32], [6.63, 3.34, 38.98], [2.16, 10.78, 38.93], [5.71, 0.47, 37.26], [3.37, 3.55, 37.26], [5.04, 11.03, 37.26], [3.42, 1.51, 37.26], [2.16, 10.78, 35.58], [6.64, 3.34, 35.54], [2.77, 0.05, 35.2], [0.34, 0.91, 35.15], [3.68, 10.04, 33.68], [6.09, 0.25, 33.45], [4.18, 1.02, 33.42], [5.84, 11.39, 33.48], [0.31, 0.92, 31.75], [2.73, 0.08, 31.5], [0.04, 3.41, 31.29], [2.52, 10.75, 31.51], [5.28, 0.27, 30.0], [3.28, 3.57, 29.7], [5.28, 10.92, 29.47], [3.19, 1.54, 29.43], [2.2, 11.22, 28.29], [-0.04, 2.92, 28.24], [2.01, 7.6, 49.83], [6.51, 7.93, 50.43], [4.12, 3.62, 48.18], [5.83, 6.96, 48.79], [3.9, 7.68, 48.47], [6.01, 4.94, 49.04], [0.01, 7.61, 47.03], [2.32, 6.64, 46.76], [6.42, 10.17, 46.82], [2.33, 4.18, 46.52], [5.53, 7.06, 44.85], [3.19, 10.14, 44.84], [5.21, 4.44, 44.84], [3.24, 8.1, 44.84], [2.34, 4.19, 43.17], [6.46, 9.93, 43.12], [2.59, 6.64, 42.79], [0.16, 7.5, 42.73], [3.67, 3.7, 41.05], [5.9, 6.84, 41.05], [4.03, 7.7, 41.05], [5.97, 4.8, 41.05], [0.17, 7.5, 39.37], [2.59, 6.63, 39.32], [6.46, 9.94, 38.98], [2.34, 4.19, 38.93], [5.53, 7.06, 37.26], [3.19, 10.14, 37.26], [5.21, 4.44, 37.26], [3.24, 8.1, 37.26], [2.34, 4.19, 35.58], [6.46, 9.93, 35.54], [2.59, 6.64, 35.2], [0.16, 7.5, 35.15], [3.88, 3.55, 33.63], [5.94, 6.83, 33.45], [4.01, 7.54, 33.38], [6.08, 4.79, 33.41], [0.16, 7.59, 31.77], [2.54, 6.69, 31.4], [-0.0, 10.19, 31.47], [2.52, 4.16, 31.53], [5.14, 6.9, 30.08], [3.32, 10.25, 29.64], [5.24, 4.34, 29.52], [3.1, 8.19, 29.35], [2.17, 4.63, 28.36], [0.49, 9.23, 28.93]], "largest_force_eV_per_A": 0.077}, "notes_on_the_results": {"warnings": ["The joined cell has rearranged, moving an atom of Ag in Ag₃PS₄ by 1.4 Å, and another search could end elsewhere."]}, "run_times": ["structure search with the learned potential PET-MAD and D3 (264 atoms): 862 s on 16 vCPUs (AMD EPYC).", "r²SCAN+rVV10 potentials and edges of a bulk crystal in our DFT code, 2 runs (12 to 16 atoms): 5 to 18 s each on 16 vCPUs (AMD EPYC, Intel Xeon).", "HSE06 band edges of a bulk crystal in our DFT code, 2 runs (12 to 16 atoms): 8 to 13 s each on 16 vCPUs (AMD EPYC).", "r²SCAN+rVV10 relaxation of a slab in our DFT code, 3 runs (96 to 264 atoms): 229 to 1,755 s each on 16 vCPUs (Intel Xeon).", "r²SCAN+rVV10 single point of a slab in our DFT code, 3 runs (96 to 264 atoms): 109 to 1,107 s each on 16 vCPUs (Intel Xeon)."]}